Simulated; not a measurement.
{"property": "local vibrational modes of a defect", "host": "Hf₀.₅Zr₀.₅O₂ in hafnia's polar orthorhombic form, with Hf and Zr in alternate (001) planes", "formula": "HfZrO4", "defect": "C on a site of O paired with C on a site of O", "symbol": "C_O–C_O", "charge": "0", "space_group_of_the_host": "Pc", "series": ["Local modes of C on a site of O paired with another defect, in Hf₀.₅Zr₀.₅O₂ in hafnia's polar orthorhombic form, with Hf and Zr in alternate (001) planes", "Local modes of C_O–C_O in Hf₀.₅Zr₀.₅O₂ in hafnia's polar orthorhombic form, with Hf and Zr in alternate (001) planes, by charge", "Local modes of C_O–C_O(0) across hosts"], "method": "Every value is calculated by DFT, and not measured, in the plane-wave PAW program VASP 6.6.1, and is in the meta-GGA r²SCAN unless it's under another method's name. The cell has 96 sites, on the lattice of r²SCAN in our DFT code, with one mean-value k-point, a cutoff of 500 eV and the PAW files C_GW_new, Hf_sv_GW, O_GW_new and Zr_sv_GW. Each run began with a rough one in PBEsol. The form and spin that it starts from were the lowest at this charge in HSE06, in a search of many sites, shapes and spins in our DFT code, on an earlier build, in which this charge is stable for some Fermi levels. That leaves out states whose carrier spreads into the host's bands. Such a search misses a lower form in about 4% of cases. r²SCAN relaxed that start, and moved each light atom (C#2 and C#1) by ±0.02 Å along three axes. The other force constants began as the perfect supercell's in r²SCAN, with guessed springs for new bonds. Those that a local mode needs were then calculated, by further moves along it, until at least 95% of it lay along calculated moves. That analysis is by our own code. To compare methods, the screened hybrid HSE06 and the GGAs PBEsol and RPBE were each set to relax the defect in that cell, and to move it there along the highest of those modes, up to three (only the highest of a degenerate set), allowing for a small change in their shape. All keep that one lattice. Each method's own would change its values. There is no dispersion term, spin–orbit coupling, temperature or zero-point expansion of the lattice.", "lab_check": "For modes of heavier atoms, r²SCAN passed a check against 45 measured lines in semiconductors, with none in an oxide. It found no mode for one. Its harmonic values of the rest were 2.0% off on average and 9% at worst, and its changes between defects in one host were 8% off, with the right sign in 269 of the 270 that were over 3%. HSE06 was about 2% off, and PBEsol and RPBE 3 to 4% too low. Over both H and heavier atoms, 45 isotope shifts were 4.6% off. Most of the measured lines were read in abstracts, reviews and tables, and no mode in a gap of the host's bands was among them.", "known_error": "In 95 defects in oxides, nitrides and other crystals with wide gaps, a cell of about twice this size changed local modes by 0.5% on average and 2.6% at most, but for one that relaxed otherwise. A 2×2×2 k-mesh changed those of about 120 defects by 0.2% on average and 3% at most. Harder PAW files at 950 eV changed 115 defects' modes by 0.5% on average and 7% at most. Moving every atom changed three defects' by at most 0.2%. A mode near a band's edge can count as local in one cell and not in another, and one can be missed if it's weakly localised, above all in a gap, or if it lies mostly on a displaced neighbour. Under 1,000 cm⁻¹ HSE06's values, which come from its forces, are now and then rough. ", "definitions": "A local mode here lies outside the perfect crystal's phonon bands (over 1% above their top, or in a gap and 2.5% clear of them), and has at least 30% of its kinetic energy on the light atoms and their neighbours. The defect's other atoms may have modes of their own, which are given apart, and only where they were calculated and lie over 2% above the bands. The point group is that of the atoms within about 3 Å of the defect, to 0.05 Å. Modes that it makes degenerate are given as one, at their mean, since the cell's shape and its k-points can split them, and can lower the point group too. Wavenumbers are harmonic unless they're called anharmonic, and are for each element's commonest isotope. Whether a mode shows in infrared absorption or Raman scattering isn't calculated. A light atom's force constants and own wavenumbers are with every other atom held, along its three principal axes, and aren't lines of a spectrum. Its quartiles are those of the wavenumbers among which its kinetic energy along that axis is shared once all atoms move. Inside the host's bands these are rough, since they rest mostly on the perfect crystal's force constants, and are no sharp lines. A small v is a vacancy.", "structure_in_r²SCAN": {"shape": "One C lies 0.75 Å from a 4-fold site of O, with 1 C at 1.36 Å, 2 Zr at 2.19 to 2.22 Å, 2 Hf at 2.46 to 2.83 Å and 3 O at 2.61 to 2.78 Å. One C lies 0.49 Å from a 4-fold site of O, with 1 C at 1.36 Å, 2 Zr at 2.18 to 2.21 Å, 2 Hf at 2.33 to 2.56 Å and 3 O at 2.73 to 2.80 Å. Those two atoms are 1.36 Å apart. Of the host's other atoms, these have drawn together: Zr–O from 3.23 to 2.68 Å.", "point_group": "C1", "atoms_Å": {"C#1": "0.000 0.000 0.000", "C#2": "-0.216 -0.144 1.338", "Zr#3": "-1.846 1.053 0.532", "Zr#4": "1.266 -1.672 0.733", "Hf#5": "-1.309 -1.415 2.963", "Hf#6": "1.315 0.833 -1.901", "Hf#7": "1.363 0.908 3.051", "O#8": "1.814 1.870 -0.148", "O#9": "-0.736 -2.526 -0.211", "Hf#10": "-1.341 -1.580 -1.928"}, "largest_force_left_eV/Å": 0.009}, "electrons_in_r²SCAN": {"net_spin_μB": 0, "least_gap_within_one_spin_at_the_k_point_eV": 1.39, "energies_of_other_net_spins_above_it_unrelaxed_eV": {"2 μB": 1.04}}, "top_of_the_host's_phonon_bands_in_r²SCAN": "784 cm⁻¹, from the force constants of a perfect cell of 144 sites. Those lack the long-range field of the longest longitudinal optical waves, which may lie higher, or in a gap. Without that field a gap among the optical bands can also close, and a mode in it then isn't listed.", "local_modes": [{"r²SCAN_wavenumber_cm⁻¹": 1402, "degeneracy": 1, "lies": "79% above the host's phonon bands", "motion": "It mainly stretches C#1–C#2.", "shares_of_its_kinetic_energy": {"C#2": 0.51, "C#1": 0.48}, "moves_for_a_longest_of_1": {"C#1": "0.17 0.12 -0.95", "C#2": "-0.14 -0.15 0.98"}, "changes_of_bonds_with_those_moves": {"C#1–C#2": 1.97, "C#2–Zr#3": 0.35, "C#2–Zr#4": 0.27, "C#2–Hf#5": -0.83, "C#2–Hf#7": -0.51, "C#1–Zr#3": 0.32, "C#1–Zr#4": 0.32, "C#1–Hf#6": -0.86, "C#1–O#8": -0.25, "C#1–Hf#10": -0.5}, "isotopes_in_r²SCAN": [{"change": "¹³C in place of ¹²C at C#2 and C#1", "wavenumber_cm⁻¹": 1347, "shift_cm⁻¹": -55.1}], "by_method_cm⁻¹": {"r²SCAN": 1402, "HSE06": 1437, "PBEsol": 1387, "RPBE": 1378}, "methods'_range_as_%_of_their_mean": 4.2}], "light_atoms_in_r²SCAN": [{"atom": "C#2", "neighbours_Å": {"C#1": 1.363, "Zr#3": 2.177, "Zr#4": 2.214, "Hf#5": 2.334, "Hf#7": 2.557}, "principal_axes": [{"axis": "-0.12 -0.19 0.97", "force_constant_eV/Å²": 48.4, "own_wavenumber_cm⁻¹": 1047, "quartiles_cm⁻¹": [390, 1400, 1400]}, {"axis": "-0.81 0.58 0.01", "force_constant_eV/Å²": 23.0, "own_wavenumber_cm⁻¹": 721, "quartiles_cm⁻¹": [720, 770, 770]}, {"axis": "0.57 0.79 0.22", "force_constant_eV/Å²": 7.61, "own_wavenumber_cm⁻¹": 415, "quartiles_cm⁻¹": [290, 400, 480]}]}, {"atom": "C#1", "neighbours_Å": {"C#2": 1.363, "Zr#3": 2.191, "Zr#4": 2.222, "Hf#6": 2.457, "O#8": 2.609, "O#9": 2.64, "Hf#10": 2.83}, "principal_axes": [{"axis": "-0.20 -0.12 0.97", "force_constant_eV/Å²": 46.1, "own_wavenumber_cm⁻¹": 1022, "quartiles_cm⁻¹": [380, 690, 1400]}, {"axis": "-0.78 0.61 -0.08", "force_constant_eV/Å²": 20.3, "own_wavenumber_cm⁻¹": 679, "quartiles_cm⁻¹": [680, 710, 720]}, {"axis": "0.59 0.78 0.22", "force_constant_eV/Å²": 6.97, "own_wavenumber_cm⁻¹": 398, "quartiles_cm⁻¹": [330, 380, 450]}]}], "bonds_by_method_Å": {"C#1–C#2": {"r²SCAN": 1.363, "HSE06": 1.36, "PBEsol": 1.368, "RPBE": 1.372}}, "host_crystal": {"primitive_cell_Å": ["0.0000 5.0511 0.0000", "-0.0077 0.0000 5.0781", "5.2654 0.0000 -0.0080"], "supercell_matrices": {"96 sites": [[0, 0, 2], [1, 2, 0], [-2, 0, 1]]}}, "run_times": ["r²SCAN relaxation, force constants and local modes, in VASP, in the small cell (96 atoms): 4,946 s on 16 vCPUs (AMD EPYC).", "HSE06 relaxation and displacements, in VASP, in the small cell (96 atoms): 6,714 s on 32 vCPUs (AMD EPYC).", "PBEsol relaxation and displacements, in VASP, in the small cell (96 atoms): 914 s on 16 vCPUs (AMD EPYC).", "RPBE relaxation and displacements, in VASP, in the small cell (96 atoms): 814 s on 16 vCPUs (Intel Xeon).", "r²SCAN single point at another spin, in VASP, in the small cell (96 atoms): 447 s on 16 vCPUs (Intel Xeon)."]}